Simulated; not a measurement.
{"formula": "Rb2CaP4O12", "space_group": "I-4", "property": "effective masses", "method": {"name": "r²SCAN without spin–orbit coupling or phonons, as the bare bands' conductivity masses, averaged over each edge's carriers at 300 K", "program": "The DFT code and BoltzTraP2 26.3.1", "known_error": "We have no test on bands as narrow as its holes', whose masses depend strongly on the functional, and whose real carriers often hop as small polarons, while in our tests the electrons' masses of 12 semiconductors were 8% off HSE06's."}, "notes": ["A carrier's mass is the harmonic mean over directions.", "The distance to the next band is the least at one k-point, among the states within 0.1 eV of the edge.", "A density-of-states mass gives the effective density of states at 300 K, and can lie under the conductivity mass where a band isn't parabolic.", "Coordinates of k are in the reciprocal axes of the conventional cell.", "The remaining notes are on the crystal's structure and ground state.", "The gap in r²SCAN is typically 20 to 30% too narrow, by our tests."], "values": {"electron_mass_mₑ": 0.54, "electron_masses_by_direction_mₑ": {"in the ab plane": 0.53, "along c": 0.56}, "electron_density_of_states_mass_mₑ": 0.53, "effective_density_of_conduction_states_at_300_K_per_cm3": 9.7e+18, "conduction_bottom_at": "Γ", "distance_to_the_next_conduction_band_eV": 1.46, "hole_mass_mₑ": 19, "hole_masses_by_direction_mₑ": {"in the ab plane": 31, "along c": 11}, "hole_density_of_states_mass_mₑ": 16, "effective_density_of_valence_states_at_300_K_per_cm3": 1.7e+21, "valence_top_at": "zone-boundary point k = (0.5, 0.5, 0.5)", "distance_to_the_next_valence_band_eV": 0.01}, "structure": {"cell": {"a": 7.516, "c": 10.028}, "sites": [["Rb", "4e", 0, 0, 0.1715], ["Ca", "2c", 0, 0.5, 0.25], ["P", "8g", 0.1624, 0.2109, 0.5311], ["O", "8g", 0.046, 0.8102, 0.5704], ["O", "8g", 0.1228, 0.6883, 0.0457], ["O", "8g", 0.1771, 0.7381, 0.3428]], "relaxed_in": "r²SCAN", "starting_structure": "a guess, made by putting other elements into another crystal's structure, and relaxing or resizing it with learned potentials"}, "ground_state": {"method": "r²SCAN", "program": "dft", "energy_above_hull_meV_per_atom": 1, "magnetic_order": "none"}, "run_times": {"this_property": ["r²SCAN single point with band energies (19 atoms, 45 k-points, bands at 32 k-points): 26 s on 4 vCPUs (Intel Xeon).", "r²SCAN single point with band energies, 4 runs (19 atoms, 45 k-points): from 8 s (bands at 78 k-points) to 57 s (bands at 320 k-points) on 16 vCPUs, summing to 2.2 min.", "BoltzTraP2, band interpolation and Boltzmann transport (19 atoms, 9 bands, 237 irreducible k-points): 7 s on 4 vCPUs (Intel Xeon).", "Together these used 38 vCPU-minutes."]}}